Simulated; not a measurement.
{"subject": "The ideal tensile strength of the (10-12)[1-210] symmetric tilt boundary of Ti (hcp), with O as an interstitial", "series": ["Tensile strength of the (10-12)[1-210] symmetric tilt boundary of Ti (hcp) with guests, at 2.5 atoms per nm²", "Tensile strength of grain boundaries of Ti (hcp) with O"], "method": "Plane-wave PAW DFT in VASP 6.6.1 (our patched build, which its runs name), at 0 K, without vibrations or spin–orbit coupling. A periodic bicrystal is stretched along its boundaries' normal, with its width held at the bulk's and no shear strain, and its atoms are relaxed at each step. The strength is the highest normal stress on that path. r²SCAN, PBEsol and RPBE each have a path of their own, on their own lattice and with their own random shaking. The cell is too small for a crack or a dislocation to start locally, so this is an ideal strength, far above a real one. The cell has 64 sites, is 5.9 Å across at its narrowest, and has two equivalent boundaries about 14 Å apart. Their starting form was proposed by a search on potentials, relaxed by DFT in our DFT code, and scaled to VASP's lattice. Strains count from that clean cell's height. Each boundary has one O atom for every 0.41 nm², started at the site that was lowest for it in a wider cell, though another may be lower at this coverage. Whether so much would gather there isn't tested. A large guest's path starts compressed, and that of a small one on a site may start stretched. The clean boundary is pulled in the same cell, which may be wider than its smallest repeat, and so weaker. The steps are of 3% strain, until the stress has fallen by a fifth, or for three steps after its highest. A bicrystal goes on past such a fall while it has slid more than it has opened, and for up to six steps after its highest while its stress is rising again. Two more, of 1.5% and 0.75%, then start from the highest point so far, and from any earlier peak that it fell a fifth from. Each step's start is shaken by 0.02 Å, and relaxed without symmetry, by an optimiser of ours, to 0.008 eV/Å, or until its stress is 30% under the highest. So a stress that is marked as not fully relaxed shows only where we stopped, and might have fallen to nothing. No test for saddles follows, and the highest point usually lies slightly past an instability. The datasets are O and Ti_sv, the cutoff is 520 eV, and the Gaussian smearing is 0.15 eV. The bicrystal's mesh is 5×4×1. Stresses are corrected for the basis's own (Pulay) stress, which was found from the bulk's energies, and is +0.1 GPa in r²SCAN. The k-points that are listed for the lattice's runs are counted before the crystal's symmetry reduced them. The paths have no spin. r²SCAN's highest point is also solved from a start with parallel moments on its transition metals, though a rough first run in PBEsol can remove weak ones.", "known_errors": "In our tests, other shaking and a finer k-mesh changed 15 strengths of six boundaries by a median 2%, but one by over 10% (Cu with Bi), and moved Cu's stresses before the peak by up to 9% of its strength, and Al's by about 5%. Merely rerunning an Ir boundary that rearranges changed its strength by up to 12%. Doubling the cell's narrow side lowered the strength of Mo's Σ5 (310) by 11%, and made the Σ3 (111) of Mo and W give way sooner too, but didn't change that of NiAl's Σ5 (310). A second code, our DFT code, with the unstretched cell's height and shear relaxed, gave seven r²SCAN strengths from 5% lower to 0.5% higher. ", "lab_check": "This sort passed its lab check, of the sign of a guest's effect in metals, but with no margin. By the median of two or three boundaries, r²SCAN had the right sign for 36 of 37 pairs of guest and metal that mechanical tests find embrittled, and for 4 of 6 that they find strengthened. Three of those six changes are within 2% of zero, and it wrongly has Th weaken Ir by about 30%. Two more pairs had too few values. Most of the measurements are loose, and the strengths' sizes are unchecked.", "the_clean_boundary": {"strain_percent_and_stress_GPa": {"r²SCAN": [[0.0, 0.0], [3.0, 4.6], [6.0, 8.4], [9.0, 11.6], [12.0, 14.1], [15.0, 16.3], [18.0, 18.3], [19.5, 19.2], [20.25, 19.3], [21.0, 16.5, "not fully relaxed"], [24.0, 16.7], [27.0, 16.7], [30.0, 16.6]], "PBEsol": [[0.0, 0.1], [3.0, 4.5], [6.0, 8.1], [9.0, 11.1], [12.0, 13.7], [15.0, 16.0], [18.0, 18.1], [19.5, 18.9], [20.25, 16.2], [21.0, 16.7], [24.0, 16.8], [27.0, 16.5]], "RPBE": [[0.0, -0.1], [3.0, 4.0], [6.0, 7.3], [9.0, 10.1], [12.0, 12.3], [15.0, 14.3], [18.0, 15.8], [18.75, 16.1], [19.5, 13.8], [21.0, 14.1], [24.0, 14.3], [27.0, 14.4], [30.0, 14.4]]}, "strength_GPa": {"r²SCAN": 19.3, "PBEsol": 18.9, "RPBE": 16.1}, "r²SCAN_at_the_highest_stress": {"mean_sideways_stress_GPa": 11.5, "shear_stress_on_the_plane_GPa": 0.0}, "r²SCAN_structures": {"most_stretched_bond": {"atoms": "Ti–Ti", "length_A": {"at_0_percent": 2.97, "at_the_highest_stress": 4.05}, "its_nearer_atom_from_a_boundary_A": 3.6}, "roomiest_hole": {"at_0_percent": {"radius_to_the_nearest_nucleus_A": 2.0, "that_atom's_first_distance_from_a_boundary_A": 0}, "at_the_highest_stress": {"radius_to_the_nearest_nucleus_A": 2.1, "that_atom's_first_distance_from_a_boundary_A": 4}, "at_30_percent": {"radius_to_the_nearest_nucleus_A": 2.4, "that_atom's_first_distance_from_a_boundary_A": 3}}, "largest_sideways_slip_between_neighbours_A": {"at_the_highest_stress": 0.2, "at_30_percent": 0.8}}}, "the_boundary_with_O": {"strain_percent_and_stress_GPa": {"r²SCAN": [[0.0, -1.0], [3.0, 3.9], [6.0, 8.2], [9.0, 11.9], [12.0, 14.8], [15.0, 17.1], [18.0, 18.9], [18.75, 17.3], [19.5, 17.9, "not fully relaxed"], [21.0, 17.6], [24.0, 14.1]], "PBEsol": [[0.0, -1.0], [3.0, 3.7], [6.0, 7.8], [9.0, 11.3], [12.0, 14.2], [15.0, 16.6], [18.0, 18.6], [18.75, 18.9], [19.5, 17.6], [21.0, 17.9], [24.0, 11.8, "not fully relaxed"]], "RPBE": [[0.0, -1.0], [3.0, 3.4], [6.0, 7.1], [9.0, 10.3], [12.0, 12.8], [15.0, 14.8], [18.0, 15.1], [19.5, 15.4], [20.25, 10.7, "not fully relaxed"], [21.0, 10.2, "not fully relaxed"]]}, "strength_GPa": {"r²SCAN": 18.9, "PBEsol": 18.9, "RPBE": 15.4}, "r²SCAN_at_the_highest_stress": {"mean_sideways_stress_GPa": 10.1, "shear_stress_on_the_plane_GPa": 0.0}, "r²SCAN_structures": {"most_stretched_bond": {"atoms": "Ti–Ti", "length_A": {"at_0_percent": 2.97, "at_the_highest_stress": 4.03}, "its_nearer_atom_from_a_boundary_A": 3.6}, "roomiest_hole": {"at_0_percent": {"radius_to_the_nearest_nucleus_A": 2.0, "that_atom's_first_distance_from_a_boundary_A": 0}, "at_the_highest_stress": {"radius_to_the_nearest_nucleus_A": 2.1, "that_atom's_first_distance_from_a_boundary_A": 0}, "at_24_percent": {"radius_to_the_nearest_nucleus_A": 2.8, "that_atom's_first_distance_from_a_boundary_A": 4}}, "largest_sideways_slip_between_neighbours_A": {"at_the_highest_stress": 0.2, "at_24_percent": 1.8}}}, "result": {"strength_GPa": {"r²SCAN": 18.9, "PBEsol": 18.9, "RPBE": 15.4}, "change_from_the_clean_boundary_percent": {"r²SCAN": -2.1, "PBEsol": -0.1, "RPBE": -4.3}, "agreement": "The methods span 19% of the highest strength. In r²SCAN, PBEsol and RPBE it's within 10% of the clean boundary, which is too close to tell."}, "structure": {"about": "The bicrystal at its highest stress, relaxed in r²SCAN, in Cartesian Å. Its boundaries began near 0.5 and 0.0 of its height.", "cell": [[5.879, 0.0, 0.0], [2.94, 6.891, 0.0], [0.0, 0.0, 32.266]], "atoms": ["Ti 5.88 5.32 0.00", "Ti 5.89 1.09 0.00", "Ti 1.47 3.15 1.62", "Ti 7.35 6.80 2.36", "Ti 5.89 4.67 3.90", "Ti 5.89 1.90 4.01", "Ti 7.35 6.60 5.67", "Ti 7.36 3.55 6.39", "Ti 5.89 1.39 8.01", "Ti 5.88 5.50 8.14", "Ti 1.48 3.31 9.75", "Ti 1.48 0.28 10.46", "Ti 5.89 4.99 12.09", "Ti 5.89 2.22 12.19", "Ti 1.48 0.09 13.77", "Ti 7.36 3.75 14.51", "Ti 5.89 1.65 16.13", "Ti 5.89 5.74 16.13", "Ti 7.36 3.74 17.75", "Ti 1.48 0.11 18.49", "Ti 5.89 2.23 20.08", "Ti 5.89 5.00 20.17", "Ti 1.48 0.29 21.81", "Ti 1.48 3.34 22.53", "Ti 5.89 5.50 24.13", "Ti 5.88 1.40 24.25", "Ti 7.36 3.57 25.88", "Ti 7.36 6.62 26.59", "Ti 5.88 1.90 28.25", "Ti 5.88 4.67 28.36", "Ti 7.35 6.80 29.91", "Ti 1.47 3.15 30.64", "Ti 2.95 5.25 32.26", "Ti 2.95 1.16 0.00", "Ti 4.42 3.15 1.62", "Ti 4.42 6.79 2.36", "Ti 2.95 4.67 3.94", "Ti 2.95 1.90 4.04", "Ti 4.42 6.62 5.67", "Ti 4.42 3.58 6.38", "Ti 2.94 1.39 7.99", "Ti 2.96 5.50 8.12", "Ti 4.42 3.33 9.74", "Ti 4.41 0.29 10.46", "Ti 2.95 4.99 12.11", "Ti 2.95 2.22 12.23", "Ti 4.42 0.09 13.77", "Ti 4.41 3.75 14.51", "Ti 2.95 1.57 16.13", "Ti 2.95 5.80 16.13", "Ti 4.41 3.74 17.75", "Ti 4.41 0.10 18.49", "Ti 2.94 2.23 20.04", "Ti 2.94 4.99 20.15", "Ti 4.41 0.28 21.80", "Ti 4.41 3.33 22.52", "Ti 2.95 5.50 24.14", "Ti 2.95 1.40 24.27", "Ti 4.42 3.56 25.87", "Ti 4.42 6.61 26.59", "Ti 2.95 1.90 28.22", "Ti 2.95 4.67 28.32", "Ti 4.42 6.79 29.90", "Ti 4.42 3.15 30.64", "O 5.89 3.69 16.13", "O 2.95 3.20 32.26"]}, "run_times": ["r²SCAN stresses of the perfect crystal, for its lattice, in VASP (2 atoms): 278 s on 16 vCPUs (AMD EPYC).", "PBEsol stresses of the perfect crystal, for its lattice, in VASP (2 atoms): 99 s on 16 vCPUs (AMD EPYC).", "RPBE stresses of the perfect crystal, for its lattice, in VASP (2 atoms): 152 s on 16 vCPUs (AMD EPYC).", "r²SCAN relaxation in VASP, 24 runs (64 to 66 atoms): 3,454 to 30,238 s each on 32 vCPUs (AMD EPYC, Intel Xeon).", "r²SCAN single point from other starting moments in VASP, 2 runs (64 to 66 atoms): 6,460 to 20,697 s each on 32 vCPUs (AMD EPYC).", "PBEsol relaxation in VASP, 23 runs (64 to 66 atoms): 1,513 to 19,618 s each on 32 vCPUs (AMD EPYC, Intel Xeon).", "RPBE relaxation in VASP, 23 runs (64 to 66 atoms): 2,034 to 18,164 s each on 32 vCPUs (AMD EPYC, Intel Xeon)."]}